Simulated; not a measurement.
{"property": "migration barrier, by several methods", "host": "Ge", "host_structure": "diamond-cubic", "defect": "interstitial Be", "charge": 2, "unpaired_electrons": 0, "definition": "The highest point of the lowest path that was found on which the guest can travel without end in at least one direction, counted from the defect's lowest form (a form is a relaxed local minimum), at a fixed charge and spin. As for diffusion in equilibrium, the path needn't pass through that form, though a guest that starts there has to get out of it first. The guest may take a host atom's site while that atom stays beside it (within 3.3 Å for the lowest form, unless the path has a lower one, and about 4.7 Å on the way, or 0.3 Å more in the larger cell). It leaves out the energy to form the defect, and any trapping at others. That path is r²SCAN's, for travel in all three dimensions. Only this charge was tried. It needn't be the stable one at a given Fermi level.", "in_every_method": "The structures are r²SCAN's, in fixed supercells on the host's r²SCAN lattice, and the other methods' values are at those. A method shares the doubts of those that it builds on. There is no zero-point, thermal or spin–orbit term, and the two functionals have no added dispersion term. The values are for supercells with no spin polarisation, and a state with opposite moments on two parts of the defect can be lower. A charged cell has a uniform background, and no correction, which would nearly cancel in a barrier.", "check_against_measurements": "The measured barriers were of guests and vacancies, mostly in silicon, all under 2.1 eV, and none of a halogen. RPA+ and CCSD(T) came no nearer than r²SCAN. The search can miss a lower form or path, which no later method would mend, and a measured barrier can include trapping or be along a harder direction.", "methods": [{"method": "r²SCAN", "program": "dft", "how": "Plane-wave PAW DFT, on the host's r²SCAN lattice, with the supercell fixed and all atoms free. Forms were relaxed from many starts and joined by climbing-image elastic bands, in r²SCAN at 420 eV, in 64 sites with 2×2×2 k-points. The search then went on from its low forms and hops in 216 sites with one mean-value k-point. In all it took 39 relaxations and 13 bands in r²SCAN. r²SCAN's barrier is from single points on the deciding structures, at 520 eV with 2×2×2 k-points. Those runs were made earlier, and aren't among the times below.", "known_error": "It missed 20 measured barriers in covalent semiconductors by 0.11 eV on average (at worst 0.75 too low).", "barrier_eV": 0.13}, {"method": "HSE06", "program": "dft", "how": "r²SCAN's value, plus the change from r²SCAN to HSE06 in self-consistent single points, in 64 sites at 520 eV with 2×2×2 k-points.", "known_error": "It missed 20 measured barriers in covalent semiconductors by 0.14 eV on average (at worst 0.76 too low).", "barrier_eV": 0.1}, {"method": "RPA+ on r²SCAN's orbitals", "program": "dft", "how": "r²SCAN's value, plus the change from r²SCAN to exact exchange with random-phase correlation and a local short-range correction, evaluated once on r²SCAN's orbitals. That is for the whole cell of 64 sites at 500 eV, without the cores' correlation, at the one k-point (½, ½, 0).", "known_error": "It missed 19 measured barriers in covalent semiconductors by 0.11 eV on average (at worst 0.78 too low). Another k-point moved its change by up to 0.24 eV in a test with a small gap, and by 0.03 or less in four others.", "barrier_eV": 0.12, "each_run_with_its_scf": ["33.2 minutes on 32 vCPUs, with 25 GiB", "33.1 minutes on 32 vCPUs, with 25 GiB"]}, {"method": "RPA+ on HSE06's orbitals", "program": "dft", "how": "HSE06's value, plus the change from HSE06 to exact exchange with random-phase correlation and a local short-range correction, evaluated once on HSE06's orbitals. That is for the whole cell of 64 sites at 500 eV, without the cores' correlation, at the one k-point (½, ½, 0).", "known_error": "It missed 20 measured barriers in covalent semiconductors by 0.11 eV on average (at worst 0.77 too low). Other k-points moved its change by up to 0.05 eV in five hops in Si and Ge.", "doubts": ["Some of these results are doubtful; see the notes after them."], "barrier_eV": 0.11, "each_run_with_its_scf": ["48.5 minutes on 32 vCPUs, with 33 GiB", "40.8 minutes on 32 vCPUs, with 33 GiB"], "notes_on_the_results": {"doubts": ["The program warned of gap_may_close, as given below."]}}, {"method": "CCSD(T) embedded in RPA+", "program": "dft", "how": "The value in RPA+ on HSE06's orbitals, plus the change when coupled cluster with singles, doubles and perturbative triples replaces it for a region around the defect, in the same cell and at the same k-point. It keeps about 8 to 11 virtual natural orbitals for each occupied one, with an MP2 correction for more. The rest of the crystal stays in RPA+.", "known_error": "It missed 20 measured barriers in covalent semiconductors by 0.11 eV on average (at worst 0.73 too low). A larger region or more virtual orbitals moved it by up to 0.03 eV in five simple closed-shell hops.", "why_null": "It wasn't run, since a region of whole shells, with all the nearest neighbours of the atoms that change, would have over about 48 occupied orbitals, the limit that was set for these machines' memory.", "barrier_eV": null}], "warnings_in_those_runs": {"gap_may_close": "In an SCF for embedding: The band gap may be spurious or overestimated because this calculation uses exact exchange with too few k-points."}, "structures": {"about": "r²SCAN's places in the smaller cell, in Å, of the atoms near the change, at the minimum and then at the saddle, where like atoms are paired by nearness. The saddle needn't lie beside the minimum, so the arrows needn't show a single hop, and an atom's periodic image may be nearer to the guest than the place that is shown.", "unit_cell_ang": [[5.675, 0.0, 0.0], [0.0, 5.675, 0.0], [0.0, 0.0, 5.675]], "supercell_ang": [[0.0, -11.35, 0.0], [-11.35, 0.0, 0.0], [0.0, 0.0, -11.35]], "atoms": ["Be 0.00 0.00 0.00 → -0.65 -0.66 0.69", "Ge 0.71 0.72 2.19 → 0.74 0.74 2.16", "Ge 2.20 -0.72 0.71 → 2.15 -0.71 0.70", "Ge -0.72 2.20 0.71 → -0.71 2.15 0.70", "Ge 0.71 -2.20 -0.72 → 0.73 -2.16 -0.74", "Ge -2.20 0.71 -0.72 → -2.16 0.73 -0.74", "Ge -0.72 -0.72 -2.21 → -0.71 -0.71 -2.16", "Ge -2.14 -2.14 2.14 → -2.14 -2.14 2.13", "Ge -0.74 -0.74 3.56 → -0.71 -0.71 3.57", "Ge -0.74 -3.57 0.73 → -0.71 -3.58 0.70", "Ge -3.57 -0.74 0.73 → -3.58 -0.71 0.70"]}, "run_times": ["r²SCAN single point, in the DFT code, 2 runs (65 atoms): 26 to 29 s each on 16 vCPUs (AMD EPYC).", "HSE06 single point, in the DFT code, 2 runs (65 atoms): 182 to 186 s each on 16 vCPUs (AMD EPYC).", "RPA+ single point on r²SCAN's orbitals, in the DFT code, 2 runs (65 atoms): 1,987 to 1,994 s each on 32 vCPUs (AMD EPYC).", "RPA+ single point on HSE06's orbitals, in the DFT code, 2 runs (65 atoms): 2,450 to 2,912 s each on 32 vCPUs (AMD EPYC)."]}